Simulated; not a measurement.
{"interface": "coincidence interface of Al3Sc(111) with two sheets of graphene", "series": ["Clean interfaces of Al3Sc(111) with liners and caps", "Clean interfaces of conductors with two sheets of graphene"], "method": "Plane-wave PAW r²SCAN+rVV10 in our DFT code, at 0 K, with a smooth cutoff centred on 390 eV. The cell is a superlattice of 136 atoms and 87 Å², with no vacuum. The wire, Al3Sc, has its own lattice, and its partner is strained to fit. The atoms and the period were relaxed with 3×3 k-points in the plane and 0.25 eV of Gaussian smearing. The works are from single points with 4×4 k-points and 0.2 eV, extrapolated to no smearing, each with a search for lower electronic states, magnetic ones included. The superlattice's k-points are staggered along z on purpose, for which our DFT code can warn of an asymmetric mesh. A parted cell has 13 Å of vacuum and a dipole correction, and was shaken and relaxed, with the atoms at the superlattice's second interface held. No reconstruction of a bare face was searched for. r²SCAN, rev-vdW-DF2 and RPBE+D4 are single points on those structures, scaled to their own volumes of Al3Sc.", "search": "The learned potentials PET-MAD-XS and PET-MAD proposed forms of a slab, in three independent searches. They made 66 relaxations and 160 short anneals, over translations of one crystal and over the number of Al3Sc formula units at the interface. DFT's low forms then had 4 anneals of 20 ps on another learned potential. The orientation and the partner's termination were chosen, and not searched. The interface was kept sharp, so mixing and reaction weren't tried. The wire's termination was chosen too, and it kept its formula, though a real interface may be richer in one of its elements. r²SCAN+rVV10 relaxed 10 of the forms. The lowest (on the finer mesh, where several were close), or a more symmetric one within 0.03 eV of it, was closed into the superlattice, whose second interface is as cut. That was relaxed again when shaken. Nothing there was over 0.05 eV lower.", "known_errors": "On the same structures of nine interfaces with small repeats and no magnetic metal, two of them with compound wires, VASP's r²SCAN (with rVV10 for one), on other k-points, gave works of separation within 0.05 J/m², and within 1.4%, of our DFT code's. In 12 interfaces with elemental wires that were drawn at random, and in five on SiO2, further anneals of twice the length, from another seed, found no form over 0.05 eV lower. No conductor's thickness was tested. A real liner is often amorphous, off its formula, oxidised or mixed with the wire, and a small cell has no widely spaced misfit dislocations.", "lab_check": "This sort missed its lab check, of works of adhesion. Differences between pairs were off by 1.35 J/m², or 143% of their measured size. Ours was the weakest of the one to three interfaces that we calculated for a pair. Those are at 0 K, and their bare faces can be far more reactive than real ones, while most measurements were made hot.", "works": {"about": "The work of adhesion parts the two materials, and leaves a perfect face of Al3Sc. It's also the work of separation. The last work parts the wire itself, and leaves its 12 nearest atoms in the cell on the partner, in the nearest minimum.", "work_of_adhesion_J_m2": {"r²SCAN+rVV10": 0.34, "r²SCAN": 0.07, "rev-vdW-DF2": 0.33, "RPBE+D4": 0.31}, "work_of_parting_within_the_wire_J_m2": {"r²SCAN+rVV10": 2.62, "r²SCAN": 2.38, "rev-vdW-DF2": 2.38, "RPBE+D4": 2.75}, "weaker_cut_by_the_works_of_separation_and_of_parting": {"between the materials": ["r²SCAN+rVV10", "r²SCAN", "rev-vdW-DF2", "RPBE+D4"]}}, "r²SCAN+rVV10": {"surface_cells_of_wire_and_partner": [3, 16], "angle_between_their_shortest_lattice_vectors_deg": 30.0, "wire_strain_percent": 0, "partner_principal_strains_percent": [1.8, 1.8], "wire_thickness_A": 15.6, "partner_thickness_A": 7.0, "wire_atoms_in_a_full_layer": 12, "wire_atoms_added_at_the_interface": 0, "wires_outer_layers": [{"atoms": 12, "spacing_from_the_partners_first_layer_A": 3.65}], "pairs_across_the_interface": {"Al-C": {"shortest_A": 3.61}, "Sc-C": {"shortest_A": 3.73}}, "layers": {"the wire's first layer": {"Al": {"atoms": 9, "bader_charge_e": -0.34, "range_of_heights_A": 0.01}, "Sc": {"atoms": 3, "bader_charge_e": 1.32, "range_of_heights_A": 0.0}}, "the partner's first layer": {"C": {"atoms": 32, "bader_charge_e": -0.01, "range_of_heights_A": 0.03}}, "the wire's middle": {"Al": {"atoms": 18, "bader_charge_e": -0.46}, "Sc": {"atoms": 6, "bader_charge_e": 1.28}}}, "work_functions_of_the_bare_faces_eV": {"wire": 4.44}, "with_more_or_fewer_of_the_wires_atoms": {"about": "These are on the relaxations' mesh, with atoms taken from or given to bulk Al3Sc. The search's slabs have only about 8 Å of the wire, with a free face, and could slide and rebuild.", "lowest_slab_found_by_atoms_added_eV": {"-8": 2.29, "-4": 2.43, "0": 0.0, "+4": 1.68, "+8": 2.32}}}, "structure": {"about": "The superlattice's repeat, relaxed in r²SCAN+rVV10, in Å. The interface is at z = 11.30, with the wire below it, and x is the wire's [10-1].", "cell": [[8.655, -4.997, 0.0], [0.0, 9.994, 0.0], [0.0, 0.0, 22.606]], "atoms": ["Sc 5.040 6.241 2.306", "Sc 2.155 1.244 2.306", "Sc 7.925 1.244 2.306", "Al 6.481 -1.254 2.314", "Al 7.925 -3.755 2.314", "Al 3.598 -1.254 2.314", "Al 3.596 3.743 2.314", "Al 5.040 1.242 2.314", "Al 0.714 3.743 2.314", "Al 0.711 8.741 2.314", "Al 2.155 6.240 2.314", "Al 6.484 3.743 2.314", "Al 0.713 2.076 4.675", "Al 2.155 -0.420 4.675", "Al 6.481 -2.921 4.675", "Al 6.484 2.076 4.675", "Al 7.925 -0.420 4.675", "Al 3.596 2.076 4.675", "Al 3.599 7.073 4.675", "Al 5.040 4.577 4.675", "Al 0.711 7.073 4.675", "Sc 7.925 4.575 4.683", "Sc 5.040 -0.422 4.683", "Sc 2.155 4.575 4.683", "Sc 2.155 7.907 7.009", "Sc 7.925 -2.087 7.009", "Sc 5.040 2.909 7.009", "Al 3.619 0.398 7.073", "Al 5.040 -2.062 7.073", "Al 0.690 0.398 7.073", "Al 0.734 5.395 7.073", "Al 2.155 2.935 7.073", "Al 6.460 0.398 7.073", "Al 6.504 5.395 7.073", "Al 7.925 2.935 7.073", "Al 3.575 5.396 7.073", "Sc 5.040 6.241 9.375", "Sc 2.155 1.244 9.375", "Sc 7.925 1.244 9.376", "Al 7.925 -3.784 9.508", "Al 3.624 -1.240 9.508", "Al 3.571 3.758 9.508", "Al 6.457 -1.240 9.517", "Al 2.155 6.212 9.517", "Al 6.508 3.757 9.517", "Al 5.040 1.215 9.518", "Al 0.738 3.757 9.518", "Al 0.687 8.754 9.518", "C 5.040 6.241 13.106", "C 2.155 1.244 13.110", "C 4.318 4.991 13.116", "C 6.484 6.241 13.116", "C 4.318 7.492 13.116", "C 2.876 2.494 13.118", "C 0.711 1.244 13.118", "C 2.877 -0.006 13.118", "C 5.040 3.742 13.125", "C 7.204 -2.504 13.125", "C 2.875 7.490 13.125", "C 4.319 2.493 13.126", "C 8.646 -2.504 13.126", "C 2.155 8.739 13.126", "C 2.875 4.992 13.127", "C 7.204 4.991 13.127", "C 5.040 -1.254 13.127", "C 2.155 3.743 13.128", "C 8.646 4.991 13.128", "C 4.319 -0.006 13.128", "C 6.483 3.742 13.131", "C 2.155 6.241 13.131", "C 0.712 3.743 13.131", "C 5.040 1.244 13.131", "C 6.482 -1.255 13.131", "C 0.712 8.740 13.131", "C 0.712 6.241 13.139", "C 8.646 2.493 13.139", "C 7.204 2.493 13.139", "C 8.646 -0.005 13.139", "C 7.204 -0.005 13.139", "C 6.483 1.244 13.139", "C 4.319 4.992 16.453", "C 5.761 -2.504 16.453", "C 6.482 6.241 16.453", "C 5.761 4.992 16.453", "C 4.319 7.490 16.453", "C 3.598 6.241 16.453", "C 3.598 3.743 16.466", "C 7.924 -3.753 16.466", "C 3.597 -1.256 16.466", "C 6.482 3.743 16.467", "C 2.155 6.242 16.467", "C 6.483 -1.256 16.467", "C 4.319 2.493 16.470", "C 8.646 -2.504 16.470", "C 2.155 8.739 16.470", "C 5.761 2.493 16.472", "C 2.155 1.244 16.472", "C 7.925 -1.255 16.472", "C 1.434 7.490 16.472", "C 3.597 1.245 16.475", "C 1.433 2.492 16.475", "C 1.434 -0.005 16.475", "C 7.925 1.244 16.475", "C 2.155 3.742 16.477", "C 8.647 2.492 16.477", "C 8.645 -0.005 16.477", "C 8.646 4.992 16.477", "C 6.483 1.245 16.477", "C 4.318 -0.006 16.477", "C 1.433 4.992 16.479", "C 7.925 3.742 16.479", "C 5.762 -0.006 16.479", "Al 0.738 2.064 20.078", "Al 2.152 -0.393 20.078", "Al 3.574 2.060 20.078", "Al 6.506 2.060 20.079", "Al 7.927 -0.393 20.079", "Al 0.686 7.061 20.079", "Al 6.455 -2.936 20.087", "Al 3.625 7.058 20.087", "Al 5.040 4.607 20.087", "Sc 7.925 4.575 20.220", "Sc 5.040 -0.422 20.220", "Sc 2.155 4.575 20.220", "Al 3.575 0.424 22.522", "Al 0.734 0.424 22.522", "Al 2.155 2.884 22.522", "Al 5.040 -2.113 22.523", "Al 0.690 5.421 22.523", "Al 6.505 0.424 22.523", "Al 6.461 5.421 22.523", "Al 7.925 2.884 22.523", "Al 3.619 5.421 22.523", "Sc 2.154 7.907 22.587", "Sc 7.925 -2.087 22.587", "Sc 5.040 2.909 22.587"]}, "run_times": ["search for the interface's forms with the learned potentials PET-MAD-XS and PET-MAD, 3 runs (112 atoms): 557 to 756 s each on 16 vCPUs (Intel Xeon).", "r²SCAN+rVV10 relaxation of a bulk crystal, in our DFT code, 2 runs (4 atoms): 8 s each on 8 vCPUs (AMD EPYC).", "r²SCAN+rVV10 relaxation, in our DFT code, 8 runs (104 to 136 atoms): 22 to 118 s each on 16 vCPUs (AMD EPYC).", "r²SCAN+rVV10 relaxation, in our DFT code, 7 runs (112 to 136 atoms): 10 to 20 s each on one H200.", "anneals by molecular dynamics, and relaxations with a learned potential, and not DFT (112 atoms): 363 s on one shared H100.", "r²SCAN+rVV10 single point, in our DFT code, 6 runs (112 to 136 atoms): 7 to 29 s each on one H200.", "search for the second interface's translation with the learned potential PET-MAD (136 atoms): 76 s on 8 vCPUs (Intel Xeon).", "r²SCAN relaxation of a bulk crystal, in our DFT code (4 atoms): 8 s on 8 vCPUs (AMD EPYC).", "r²SCAN single point, in our DFT code, 3 runs (136 atoms): 24 to 25 s each on one H200.", "rev-vdW-DF2 relaxation of a bulk crystal, in our DFT code (4 atoms): 10 s on 8 vCPUs (AMD EPYC).", "rev-vdW-DF2 single point, in our DFT code, 3 runs (136 atoms): 13 to 18 s each on one H200.", "RPBE+D4 relaxation of a bulk crystal, in our DFT code (4 atoms): 7 s on 8 vCPUs (AMD EPYC).", "RPBE+D4 single point, in our DFT code, 3 runs (136 atoms): 12 to 20 s each on one H200."]}